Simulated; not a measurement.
{"film": "amorphous In–Ga–Sn oxide (In:Ga:Sn = 4:1:1)", "defect": "one H in an oxygen vacancy", "series": "Single H atoms in oxygen vacancies in amorphous In–Ga–Sn oxide (In:Ga:Sn = 4:1:1), from site to site", "method": "Plane-wave PAW DFT in our DFT code, at the one k-point (¼, ¼, ¼) and at the film's own fixed lattice. r²SCAN found the structures, with the middle of a smooth cutoff at 330 eV in the searches and then at 540 eV. HSE06, DD-PBE0 and HISS are single points at those structures, at 510 eV. DD-PBE0 has 1/ε∞ = 0.254 of exact exchange, by the film's calculated ε∞, and HISS is a double range-separated hybrid. An even number of electrons was relaxed without spin, and then tested for a lower magnetic state in r²SCAN, but in the hybrids only at saddles with a narrow gap. \"HSE06, relaxed\" is no single point, but has each structure converged again in HSE06. At each charge DFT relaxed starting structures about the site, and for a full shell that stayed there a learned potential proposed more. The lowest form at the site was taken, which needn't be the lowest in the cell. Where hops were searched, it then settled, step by step, into any lower minimum that it reaches with its electrons kept, either over less than 0.2 eV or, if that minimum is no hop away, by a way no higher than its lowest hop. Values are for the settled form unless they say otherwise. Only forms with the H on metal were searched, and a hydroxyl beside trapped electrons may lie lower, as one did by 1.1 eV in r²SCAN in a cell of amorphous SnO₂. Further electrons count as the defect's if a metal within 4.2 Å of the H has a good share of them, so their trap may be a new bond beside it. Some starts at −1 moved metals, an O or the H by 1 to 3 Å to make room for one, and how fast such a form arises is unknown. The learned potential followed up only the first round of those starts, and only where that gave a new or lower form. A hop moves an O or H by over 1.5 Å to another site, or changes what an H is bonded to. It keeps any trapped electrons at every minimum and saddle on its way, and in r²SCAN has a barrier back of at least 0.15 eV. Its barrier is r²SCAN's highest saddle over the start, with no zero-point energy or correction for images. Where it has several, those within 0.1 eV of that one were tested too, and some lower ones, as where its prefactor is large. Its rate adds the waiting time over any of them that lengthens the wait by a quarter or more in some method. An untested one may still be the slowest. A rate is along that one way, and counts no time in any minimum but the start. A hop's end may fall further. A single hop may be undone, so these aren't the activation energies of diffusion. Climbing-image nudged elastic bands (NEBs) ran towards the likeliest neighbouring minima. A saddle was sought at each hump, and any that converged was relaxed down both sides, until saddles, or NEBs with no hump, joined the two ends, or a few rounds had run. The lowest hops found are given, with each sort of end in turn. Rates are from harmonic transition-state theory with quantum modes and no thermal expansion, times Skodje and Truhlar's tunnelling factor for a parabolic barrier. A prefactor is one saddle's rate divided by exp(−barrier/kT), so it includes the zero-point energy, which the barrier leaves out. Every method's rate has r²SCAN's prefactor, in which any other mode within 15 cm⁻¹ of zero counts as 15. The modes are the whole cell's, at the lower cutoff. Structures and charges are r²SCAN's. A metal counts as bonded to O and to H within 2.65 and 2.45 Å for In, 2.35 and 2.2 Å for Ga and 2.6 and 2.35 Å for Sn. A bond to O is broken or made if it passes that by 0.15 Å on both sides. Coordinates are in Å from the O, the vacant site, the H or the middle of two H.", "film's_making": "The film is modelled by 6 cubic and periodic cells of 155 atoms, with no surface and no hydrogen of their own. They're fully oxidised (In at +3, Ga at +3, Sn at +4), so no cation dopes them, and they have no carriers. A learned potential cooled each from a melt, at 30 K/ps from 1,900 to 700 K, at no pressure. Its cations began mixed at random, and cells so small can't show whether they would separate. r²SCAN relaxed the cells to zero pressure, though a cube keeps a shear stress, mostly of 1 to 2 GPa, and aged them: it put a vacancy (neutral, and +2) or a proton at each O, or a hydride beside each metal atom, relaxed, undid that and relaxed again, and kept forms that were over 0.04 eV lower with no O–O or metal–metal bond. A wider search can still find lower ones. A sputtered or ALD film isn't made so, and its structure may differ.", "known_errors": "A random sample of defects was repeated, across some tens of amorphous oxides of In or Sn with various other cations. At the same structures, 55 r²SCAN barriers differed in VASP by 0.04 eV (root mean square; 5% of their mean). Against the RPA at the same structures, 227 barriers differed by 14% of their mean in r²SCAN, 8% in HSE06, 7% in DD-PBE0 and 18% in HISS (root mean squares). On average r²SCAN's were 7% lower, and HISS's 7% higher. The following tests are of the same methods in amorphous In–Ga–Zn oxides, and not in this film. At 34 sites r²SCAN's search was repeated with twice the effort and another seed. Of their 50 lowest barriers, 37 stayed within 0.05 eV. The rest moved by a median of 24%, and three several-fold, mostly as the defect began in another form. At the full cutoff and with opposite finite differences, 12 hops' r²SCAN prefactors moved by 0.08 of a decade (root mean square; 20%), but the harmonic approximation itself wasn't tested. Converged again in cells eight times as large, in r²SCAN at the lower cutoff, 61 barriers moved by 0.10 eV (root mean square; 12% of their mean), and most where the defect rearranges the film widely. Nine more had saddles whose filled level lay over r²SCAN's conduction edge or within 0.3 eV of it, and at least four of those ionised. Even with their electrons kept at the defect, the nine fell by 25% on average (17% in HSE06 at those structures), and two by over 75%.", "lab_check": "Nothing that this method gives for defects in this film has been checked against measurements. Against six measured amorphous oxides with Sn or Mg, HSE06's gaps were on average 31% too narrow, and HISS's and DD-PBE0's 12 and 15% off (root mean squares). What follows is of the same method in oxides of In, Ga and Zn alone. We found no measured barrier or rate that is known to be this defect's, so these values are unchecked. Models of films' anneals and transistors' drift that were built on like calculations have missed their tests against measurements.", "cell": {"atoms": "In40 Ga10 Sn10 O95", "side_Å": 12.57, "film's_density_g/cm³": 6.61}, "site": "cell 6, site 123 (In3Ga), an O that was chosen at random, apart from its cell's others", "charges": [{"charge": "+1", "start": {"vacant_O_site_in_the_perfect_film": {"its_metals_(and_how_many_O_each_has)": "Ga at 1.92 Å (4 O), In at 2.22 Å (6 O), In at 2.24 Å (6 O), In at 2.33 Å (6 O)", "Bader_charge_e": -1.29, "electron's_potential_energy_over_the_mean_at_O_eV": -0.24}, "hydrogen_is": "H on metal", "hydrogen": [{"nearest_O_Å": 2.465, "its_metals": "Ga at 1.77 Å (4 O), In at 1.90 Å (5 O)", "Bader_charge_e": -0.47}]}, "search": "36 relaxations at neighbouring places, 19 NEBs and 21 saddles", "ionising": "It can give electrons to the conduction band, as it becomes a hydroxyl. In r²SCAN the lowest such way found has its top 1.66 eV over the start. That is only an upper bound, and has no rate, since the band lies well over its true edge at this k-point.", "hops": [{"hop": "from H on metal to a hydroxyl", "saddles_on_the_way": 1, "H_moves_Å": [1.94], "film's_change": {"furthest_move": "O by 0.48 Å", "bonds_broken": "2 In–O", "bonds_made": "1 Ga–O"}, "saddle": {"its_unstable_mode_moves_most": "H", "hydrogen": [{"nearest_O_Å": 1.466, "its_metals": "In at 1.99 Å (5 O)", "Bader_charge_e": -0.08}], "atoms_within_3.5_Å_of_the_moving_H_xyz": "H 0.00 0.00 0.00; O -1.41 -0.26 -0.28; In 0.99 -0.24 1.70; Ga 1.77 -1.11 -1.20; O 0.32 -2.32 -0.83; O -0.93 0.53 2.46; In -1.52 -2.31 0.27; In -1.20 -0.62 -2.49; In 0.69 2.81 -0.89; O -0.53 2.89 0.80; O 1.02 -0.65 -2.82; O -0.40 -2.20 2.10; In -2.77 0.33 1.33; O 3.14 0.36 -1.09; O 2.39 -1.76 1.73", "imaginary_wavenumber_cm⁻¹": 1298}, "end": {"hydrogen_is": "a hydroxyl", "hydrogen": [{"nearest_O_Å": 0.976, "next_O_Å": 2.2, "between_those_O_Å": 2.7, "nearest_O's_metals": "In at 2.19 Å (6 O), In at 2.24 Å (5 O), In at 2.43 Å (5 O)", "Bader_charge_e": 0.55}], "trapped_electrons": {"of_the_highest_filled_level": "In with 4 O has 17% (and gains 0.67 e), Ga with 4 O has 12% (and gains 0.34 e)", "closest_of_those_metals": "In–Ga at 2.82 Å, against 3.26 in the perfect film"}}, "end_over_the_start_eV": {"r²SCAN": 0.04, "HSE06": 0.01, "DD-PBE0": 0.03, "HISS": 0.26, "HSE06, relaxed": -0.02}, "barrier_eV": {"r²SCAN": 0.96, "HSE06": 1.03, "DD-PBE0": 1.05, "HISS": 1.32, "HSE06, relaxed": 1.04}, "barrier's_range_across_methods": {"eV": 0.37, "percent_of_their_mean": 34}, "zero-point_change_eV": -0.1, "rates": {"100 °C": {"prefactor_THz": 2100.0, "log10_of_the_rate_per_second": {"r²SCAN": 2.4, "HSE06": 1.3, "DD-PBE0": 1.1, "HISS": -2.6, "HSE06, relaxed": 1.3}, "range_in_decades": 5.0, "H's_rate_over_D's": 4.4}, "250 °C": {"prefactor_THz": 570.0, "log10_of_the_rate_per_second": {"r²SCAN": 5.5, "HSE06": 4.8, "DD-PBE0": 4.6, "HISS": 2.0, "HSE06, relaxed": 4.8}, "range_in_decades": 3.5, "H's_rate_over_D's": 2.3}, "400 °C": {"prefactor_THz": 360.0, "log10_of_the_rate_per_second": {"r²SCAN": 7.4, "HSE06": 6.8, "DD-PBE0": 6.7, "HISS": 4.6, "HSE06, relaxed": 6.8}, "range_in_decades": 2.8, "H's_rate_over_D's": 1.9}}}, {"hop": "from H on metal to a hydroxyl", "saddles_on_the_way": 3, "H_moves_Å": [1.86], "film's_change": {"furthest_move": "O by 1.02 Å", "move_over_0.5_Å": "6 O and 1 In", "bonds_broken": "3 In–O and 1 Ga–O", "bonds_made": "2 In–O"}, "saddle": {"its_unstable_mode_moves_most": "H", "hydrogen": [{"nearest_O_Å": 1.364, "next_O_Å": 2.66, "between_those_O_Å": 2.73, "nearest_O's_metals": "Ga at 1.90 Å (5 O), Sn at 2.10 Å (6 O), In at 2.46 Å (7 O)", "its_metals": "Ga at 1.83 Å (3 O), In at 2.44 Å (5 O)", "Bader_charge_e": -0.07}], "atoms_within_3.5_Å_of_the_moving_H_xyz": "H 0.00 0.00 0.00; O 1.23 0.34 -0.48; Ga -0.52 -1.46 -0.97; In -1.30 -0.63 1.97; O -0.27 -0.58 -2.58; O 0.93 -2.46 -0.50; In 1.52 1.36 1.74; Ga 1.09 1.17 -2.18; O 0.22 2.66 0.60; Sn 2.62 -1.24 -0.48; O 0.17 -2.09 2.10; In -1.60 2.47 -0.51; O 2.57 -0.54 1.55; O -0.36 1.20 2.82; O -0.44 2.28 -2.29; O -2.14 -2.36 -0.92", "imaginary_wavenumber_cm⁻¹": 1408}, "end": {"hydrogen_is": "a hydroxyl", "hydrogen": [{"nearest_O_Å": 0.988, "next_O_Å": 2.47, "between_those_O_Å": 2.7, "nearest_O's_metals": "Ga at 1.90 Å (5 O), Sn at 2.11 Å (6 O), In at 2.61 Å (7 O)", "Bader_charge_e": 0.49}], "trapped_electrons": {"of_the_highest_filled_level": "In with 5 O has 14% (and gains 0.49 e), Ga with 3 O has 13% (and gains 0.57 e)", "closest_of_those_metals": "In–Ga at 2.96 Å, against 3.26 in the perfect film"}}, "end_over_the_start_eV": {"r²SCAN": 0.95, "HSE06": 0.95, "DD-PBE0": 0.96, "HISS": 1.21, "HSE06, relaxed": 0.93}, "barrier_eV": {"r²SCAN": 1.45, "HSE06": 1.58, "DD-PBE0": 1.6, "HISS": 1.93, "HSE06, relaxed": 1.57}, "barrier's_range_across_methods": {"eV": 0.48, "percent_of_their_mean": 29}, "zero-point_change_eV": -0.1, "rates": {"100 °C": {"prefactor_THz": 6400.0, "log10_of_the_rate_per_second": {"r²SCAN": -3.8, "HSE06": -5.6, "DD-PBE0": -5.9, "HISS": -10.3, "HSE06, relaxed": -5.4}, "range_in_decades": 6.4, "H's_rate_over_D's": 4.7}, "250 °C": {"prefactor_THz": 1600.0, "log10_of_the_rate_per_second": {"r²SCAN": 1.2, "HSE06": -0.1, "DD-PBE0": -0.3, "HISS": -3.4, "HSE06, relaxed": 0.0}, "range_in_decades": 4.6, "H's_rate_over_D's": 2.3}, "400 °C": {"prefactor_THz": 940.0, "log10_of_the_rate_per_second": {"r²SCAN": 4.1, "HSE06": 3.1, "DD-PBE0": 3.0, "HISS": 0.5, "HSE06, relaxed": 3.2}, "range_in_decades": 3.6, "H's_rate_over_D's": 1.9}}}, {"hop": "H moves among the metals", "saddles_on_the_way": 2, "H_moves_Å": [4.02], "film's_change": {"furthest_move": "O by 0.61 Å", "move_over_0.5_Å": "4 O", "bonds_broken": "1 In–O", "bonds_made": "2 In–O and 2 Ga–O"}, "saddle": {"its_unstable_mode_moves_most": "H", "hydrogen": [{"nearest_O_Å": 1.979, "its_metals": "In at 1.69 Å (5 O)", "Bader_charge_e": -0.26}], "atoms_within_3.5_Å_of_the_moving_H_xyz": "H 0.00 0.00 0.00; In 0.76 0.50 1.43; O -0.04 -1.20 -1.57; O -1.09 2.12 0.22; O 1.85 -1.48 1.06; Ga 0.12 0.33 -2.60; O -1.22 0.39 2.40; O 1.35 1.54 -1.91; Sn 1.68 -2.11 -0.97; In -2.04 -1.50 1.80; In 0.55 3.16 -0.64; O -0.64 -2.92 1.44; O 3.04 0.97 1.06; In -2.67 1.73 -1.14; Ga -2.28 1.83 1.82; O -1.43 1.38 -2.82", "imaginary_wavenumber_cm⁻¹": 236}, "end": {"hydrogen_is": "H on metal", "hydrogen": [{"nearest_O_Å": 2.224, "its_metals": "In at 1.77 Å (6 O), In at 1.98 Å (5 O), In at 2.38 Å (6 O)", "Bader_charge_e": -0.42}]}, "end_over_the_start_eV": {"r²SCAN": 1.58, "HSE06": 1.54, "DD-PBE0": 1.55, "HISS": 1.66, "HSE06, relaxed": 1.53}, "barrier_eV": {"r²SCAN": 2.14, "HSE06": 2.07, "DD-PBE0": 2.08, "HISS": 2.15, "HSE06, relaxed": 2.05}, "barrier's_range_across_methods": {"eV": 0.1, "percent_of_their_mean": 5}, "zero-point_change_eV": 0.0, "rates": {"100 °C": {"prefactor_THz": 20.0, "log10_of_the_rate_per_second": {"r²SCAN": -15.6, "HSE06": -14.7, "DD-PBE0": -14.8, "HISS": -15.8, "HSE06, relaxed": -14.4}, "range_in_decades": 1.3, "H's_rate_over_D's": 1.2}, "250 °C": {"prefactor_THz": 23.0, "log10_of_the_rate_per_second": {"r²SCAN": -7.3, "HSE06": -6.6, "DD-PBE0": -6.7, "HISS": -7.4, "HSE06, relaxed": -6.4}, "range_in_decades": 0.9, "H's_rate_over_D's": 1.2}, "400 °C": {"prefactor_THz": 25.0, "log10_of_the_rate_per_second": {"r²SCAN": -2.6, "HSE06": -2.1, "DD-PBE0": -2.2, "HISS": -2.7, "HSE06, relaxed": -2.0}, "range_in_decades": 0.7, "H's_rate_over_D's": 1.2}}}]}], "note_on_the_runs": "A run of rough relaxations has up to four, with the time of all and the steps of the longest.", "run_times": ["rough r²SCAN relaxations of a search, in our DFT code, 9 runs (155 atoms): 526 to 1,188 s each on 4 vCPUs (AMD EPYC, Intel Xeon).", "rough r²SCAN bands, with their saddles and descents, in our DFT code, 19 runs (155 atoms): 408 to 4,070 s each on 4 vCPUs (AMD EPYC, Intel Xeon).", "r²SCAN saddle search and single point, in our DFT code, 4 runs (155 atoms): 231 to 799 s each on 8 vCPUs (AMD EPYC, Intel Xeon).", "single points in HSE06, DD-PBE0, HISS, with the search for lower states, in our DFT code, 6 runs (155 atoms): 37 to 99 s each on one H100.", "HSE06 saddle search and single point, in our DFT code, 3 runs (155 atoms): 28 to 31 s each on one H100.", "r²SCAN relaxation and single point, in our DFT code, 3 runs (155 atoms): 203 to 695 s each on 8 vCPUs (AMD EPYC, Intel Xeon).", "HSE06 relaxation and single point, in our DFT code, 3 runs (155 atoms): 23 to 29 s each on one H100.", "the whole cell's rough r²SCAN force constants, by finite differences, in our DFT code, 4 runs (155 atoms): 146 to 191 s each on one H100."]}